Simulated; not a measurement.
{"reaction": "InHF2 + BH3 → InH2F + BH2F", "what": "Exchange of ligands in the gas: F on In changes places with H on the B of BH3.", "about": "One reaction of two uncharged molecules in the gas. The first is a precursor for atomic layer or chemical vapour deposition, a fragment of one or the product of its earlier exchanges, and the other a co-reactant, etchant, by-product or radical that it may meet. Such reactions run where doses overlap, and are only analogues of those on a surface. The reaction was listed by rule, so the same pair may react faster in another way, and its molecules may never have been made. Each is taken as a monomer, though some, such as BH3 and many of Al's, dimerise. Formulas show which atoms are joined, and no multiple bonds.", "method": {"program": "PySCF 2.15.1, in Gaussian basis sets with density fitting. Elements beyond Kr have scalar-relativistic core potentials, and lighter ones no relativity.", "search": "The learned potential OrbMol-v2 searched each molecule's shapes, conformers and spins. It sought the path from random guesses with the bonds half made, and by drawing the free molecules together, and followed each saddle down on both sides. Isomers of one complex are taken to interconvert freely.", "structures": "The lowest few forms of each molecule and the lowest path's saddles were relaxed in ωB97X-D3(BJ), in def2-TZVP with def2-SVP on C and H. So were that path's intermediates, and the reactants' complex and the deepest one where the potential binds them by over 34 kJ/mol, in one whole spin. That functional also gave the harmonic vibrations (by finite differences), the dipoles, the Mayer bond orders and the Hirshfeld charges, whose free atoms are spherical, spin-restricted Hartree–Fock ones.", "energies": "Single points on those structures in def2-TZVPD, with no counterpoise correction. ωB97M-V is the main method, and each molecule has the spin that is lowest in it. Open shells are unrestricted, and so is a singlet saddle, pair's complex or molecule with a partly filled d shell, where ωB97X-D3(BJ) finds that lower. Those states were tested for stability only in that functional, from which the others start. The d⁰ molecules of Cr, Ru and Os were tested too, unless a doubt says otherwise, but are taken as open shells only where all four functionals prefer that by 8 kJ/mol or more, since exact exchange favours it. Other singlet molecules are restricted and untested. r²SCAN has no exact exchange, and usually puts barriers too low. Spin–orbit coupling is left out, but for the levels of free O, OH and halogen atoms, which are from separate first-order PBE0 runs in our DFT code.", "CCSD(T)": "On restricted Hartree–Fock orbitals with a frozen core, in def2-TZVPP, plus MP2's change on going to def2-QZVPP. It isn't extrapolated to a complete basis. Transition metals' outer s and p shells, and the d shells of Ga to Br and In to I, are correlated in these valence bases with no counterpoise correction, which overbinds their saddles and complexes (by up to 26 kJ/mol, or 39%, in a few tests in MP2).", "thermal_terms": "Ideal gases at 1 bar, of rigid rotors with unscaled harmonic vibrations, each in one conformer. The entropy of modes under about 100 cm⁻¹ is damped by Grimme's formula. All the methods share these terms.", "rates": "Transition-state theory from the free reactants over each saddle, with Eckart's tunnelling. That is in series with their meeting, as hard spheres 5 Å across, and with the products' parting, by detailed balance with such a meeting (or for a single product, with its falling apart at kT/h). They're forward rates, in the limit of high pressure, with any complex in a steady state. An error of 10 kJ/mol changes one eightfold at 300 °C. The shared entropies' error can be tenfold too, and isn't in the spread."}, "known_errors": ["Against measurements on small molecules, ωB97M-V missed three of our five marks. Its reaction enthalpies are off by 7 kJ/mol on average (8%) in 27 cases with no transition metal, which passed, and by 20 (24%) in 14 with one, which missed. Its 16 rates of abstraction are off threefold on average, which passed. Its 12 other rates are off twentyfold, and their changes between like cases by 106%, which missed. The worst are its only two of transition metals: Ti(NMe2)4 with NH3 is ten million times too slow, for no known reason, and Fe(CO)4 with H2, which changes spin, 20,000 times too fast. Its 20 activation energies are off by 7 kJ/mol (42%), which missed. In that order CCSD(T), which lacks that Ti case, is off by 6%, 16%, elevenfold, eightfold and 21%. Four more cases have no calculated rate. Nearly all the rates are of silanes and germanes, and none is of Mo, W, Ru, Rh or Ir, nor of an exchange between centres, a silylation, an addition to an oxo or a transfer of O.", "In 47 random cases with a rate, most of them small, a separate search from other random starts gave one over ten times higher in 1 (2%), by 300,000 times, and over ten times lower in 2.", "DFT refines only the potential's lowest saddle for a stage, unless that fails. "], "molecules": {"InHF2": {"spin": "singlet", "reacting_bonds": ["In–F 1.94 Å, order 0.86"], "charges_e": ["In +0.80"], "dipole_D": 3.53, "symmetry_number": 2}, "BH3": {"spin": "singlet", "reacting_bonds": ["B–H 1.20 Å, order 0.98"], "charges_e": ["B +0.18"], "dipole_D": 0.0, "symmetry_number": 6}, "InH2F": {"spin": "singlet", "reacting_bonds": ["In–H 1.70 Å, order 0.95"], "charges_e": ["In +0.63"], "dipole_D": 3.07, "symmetry_number": 2}, "BH2F": {"spin": "singlet", "reacting_bonds": ["B–F 1.32 Å, order 1.21"], "charges_e": ["B +0.26"], "dipole_D": 0.79, "symmetry_number": 2}}, "reaction_enthalpy_at_298_K_kJ_mol": {"ωB97M-V": -96.1, "PW6B95-D3(BJ)": -98.6, "PBE0-D3(BJ)": -98.3, "r²SCAN-D4": -93.5, "CCSD(T)": -91.0, "range": "7.6 kJ/mol, 8% of their mean size", "signs": "agree"}, "of_which_zero_point_kJ_mol": 0.9, "reaction_entropy_at_298_K_J_mol_K": 8.0, "ωB97M-V_reaction_free_energy_at_1_bar_kJ_mol": {"100 °C": -99.1, "200 °C": -99.8, "300 °C": -100.3, "400 °C": -100.9}, "paths": [{"whole_spin": "singlet", "tries": 64, "path": "The lowest found. A lower one may exist.", "stages": [{"no_barrier": "On the potential the free reactants can fall together into the products' complex with no barrier. ωB97X-D3(BJ) single points at 22 places on that approach, from +0 to -133 kJ/mol over those molecules in their lowest spins, show none over 4 kJ/mol, though one between two of them wouldn't show, and that functional and basis tend to bind more than ωB97M-V does."}], "lowest_complexes_found": [{"what": "the products' complex", "enthalpy_over_the_free_reactants_at_298_K_kJ_mol": {"ωB97M-V": -205.7, "PW6B95-D3(BJ)": -208.5, "PBE0-D3(BJ)": -205.5, "r²SCAN-D4": -208.0, "range": "3.0 kJ/mol, 1% of their mean size", "signs": "agree"}, "entropy_at_298_K_J_mol_K": -155.3, "parting": ["In–F 2.18 Å, order 0.31", "B–H 3.72 Å, order 0.00"], "forming": ["In–H 1.69 Å, order 0.95", "B–F 1.51 Å, order 0.69"], "other_bonds_between_the_two": ["F–B 1.51 Å, order 0.69"], "charge_on_the_first_reactants_atoms_e": 0.19}, {"what": "the reactants' complex", "enthalpy_over_the_free_reactants_at_298_K_kJ_mol": {"ωB97M-V": -82.2, "PW6B95-D3(BJ)": -93.3, "PBE0-D3(BJ)": -101.3, "r²SCAN-D4": -100.4, "range": "19.1 kJ/mol, 20% of their mean size", "signs": "agree"}, "entropy_at_298_K_J_mol_K": -138.4, "parting": ["In–F 1.93 Å, order 0.89", "B–H 1.30 Å, order 0.59"], "forming": ["In–H 1.94 Å, order 0.35", "B–F 3.70 Å, order 0.00"], "other_bonds_between_the_two": ["In–B 2.31 Å, order 0.40", "H–B 1.30 Å, order 0.59"], "charge_on_the_first_reactants_atoms_e": 0.17}]}], "rates": {"no_saddle": "The methods enter only by the reaction's free energy, so their agreement says nothing of the rate's error.", "°C": [100, 200, 300, 400], "log10_rate_constant_cm3_per_molecule_and_s": {"hard spheres": [-9.2, -9.2, -9.1, -9.1]}, "ωB97M-V_log10_chance_per_collision": [0.0, 0.0, 0.0, 0.0], "ωB97M-V_limited_at_300_°C_by": "the reactants' meeting, so this is only a ceiling, and the need to line up can make the real rate far lower"}, "run_times": ["search over shapes, conformers and spins, with the learned potential OrbMol-v2, 4 runs (4 atoms): 11 to 15 s each on 4 vCPUs (AMD EPYC).", "ωB97X-D3(BJ) relaxations and vibrations, and single points in four functionals, in PySCF, 4 runs (4 atoms): 14 to 78 s each on 4 vCPUs (AMD EPYC).", "search for a reaction's path, with the learned potential OrbMol-v2 (8 atoms): 168 s on 16 vCPUs (AMD EPYC).", "ωB97X-D3(BJ) single points along a path, in PySCF (8 atoms): 111 s on 8 vCPUs (AMD EPYC).", "ωB97X-D3(BJ) relaxation of a complex, its vibrations, and single points in four functionals, in PySCF, 2 runs (8 atoms): 163 to 165 s each on 8 vCPUs (AMD EPYC).", "CCSD(T) in a triple-zeta basis, and MP2 in that and a quadruple-zeta one, in PySCF, 4 runs (4 atoms): 5 to 53 s each on 4 vCPUs (AMD EPYC)."]}